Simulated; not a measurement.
{"formula": "SrIrCl6", "space_group": "C2/c", "property": "Bader charges", "method": {"name": "r²SCAN+rVV10, with Bader's analysis of the density", "program": "our DFT code", "known_error": "In our tests on over 100 crystals, our DFT code's and VASP's mean charges of an element differed by 0.01 e in the median, and by about 0.3 e at most, in perchlorates, where our DFT code's match a calculation with all the electrons."}, "notes": ["Sites are numbered by element in the order of the structure's list, and are given only where an element's atoms differ by 0.05 e or more.", "A Bader charge is not an oxidation state: in a salt it's usually smaller, and in an alloy it also counts how the atoms share the space.", "Our own script averages the atoms' charges, and gives any maximum of the density on a bond between two like atoms of a non-metal or metalloid to those atoms.", "Electrons between the atoms, as in an electride, count as an atom's unless the density has a maximum there.", "The values leave out spin–orbit coupling.", "The remaining notes are on the crystal's structure and ground state.", "Without a U, r²SCAN+rVV10 can turn an insulating oxide or halide with moments into a metal.", "The magnetic orders were compared without spin–orbit coupling, which is strong on Ir, and can change which is lowest.", "r²SCAN+rVV10 can give a metal moments that are too large, or that the real one lacks, and can choose the wrong order."], "caution": "The crystal's structure or ground state is in some doubt; see the notes after the results.", "values": {"mean_charges_e": {"Sr": 1.65, "Ir": 1.21, "Cl": -0.48}, "charges_of_unlike_sites_e": {"Cl1": -0.41, "Cl2": -0.5, "Cl3": -0.52}, "mean_basin_volumes_Å3": {"Sr": 18.3, "Ir": 14.0, "Cl": 27.0}}, "structure": {"cell": {"a": 9.258, "b": 8.09, "c": 10.399, "beta": 94.68}, "sites": [["Sr", "4e", 0, 0.525, 0.25], ["Ir", "4c", 0.25, 0.25, 0], ["Cl", "8f", 0.0218, 0.1738, 0.9173], ["Cl", "8f", 0.1813, 0.4729, 0.503], ["Cl", "8f", 0.1857, 0.2131, 0.2117]], "relaxed_in": "r²SCAN+rVV10", "starting_structure": "a guess, made by putting other elements into another crystal's structure, and relaxing or resizing it with learned potentials"}, "ground_state": {"method": "r²SCAN+rVV10", "program": "our DFT code", "energy_above_hull_meV_per_atom": 0, "magnetic_order": "ferromagnetic", "kind_of_order_is_decided_in_this_method": false}, "notes_on_the_results": {"notes": ["The remaining notes are on the crystal's structure and ground state.", "The magnetic order is undecided, since the lowest states are too close to rank with confidence."]}, "run_times": {"this_property": ["Our DFT code, r²SCAN+rVV10 single point with Bader charges (16 atoms, 240 k-points, spin-polarised): 1.9 min on 16 vCPUs (Intel Xeon)."]}}